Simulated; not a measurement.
{"material": "P-3m1 SrMg₂As₂(0001) on Pnnm In₄Te₃(100)", "family": "junctions of semiconductors and insulators", "design": {"substrate": "In4Te3", "film": "SrMg2As2", "fit": 1}, "method": "One abrupt interface between two stoichiometric slabs in vacuum, at 0 K, with the film strained to the substrate. Indices are on the axes of each space group's standard setting. Each crystal was relaxed beforehand in r²SCAN+rVV10 in VASP. The learned potential PET-MAD ranked its faces and endings, and with D3 chose the arrangement, and but for magnetic metals and some other magnets set the film's thinning and inner displacements and each slab's far face, which DFT holds as they are. r²SCAN+rVV10 in our DFT code (PAW, 480 eV, dipole correction) relaxed up to 6 Å on each side of the interface, and the same atoms of each slab alone, for up to three pairs of endings. The values are those of the pair with the highest work of separation less the cost of its two cuts, which is the potential's less what the bare slabs gain in DFT. Band edges are those of the unstrained bulk crystals in HSE06, plus any spin–orbit shift from r²SCAN in VASP, lined up by the atoms' potentials in each slab's middle, and followed to the interface along any field there.", "check_against_measurements": {"summary": "The valence offsets were compared with published measurements on 103 pairs, whatever face was measured, and the conduction offsets on 40, many of them derived from measured gaps. They were 0.91 and 0.93 eV off (root mean square). Half of the valence offsets were within 0.38 eV, but 19 missed by over 1 eV, and the worst by 3.9 eV. Sorted afterwards, those with a face that is said to be made neutral by a partly filled plane, or with a warning of a field, did no better than predicting no change, and those with a gap of over 6 eV were about 1.2 eV off. The work and the dipole are unchecked. About a fifth of the library was added after this comparison: most of its magnets, ordered alloys and semimetals, every crystal of over 24 atoms, and those with Pr, Nd or a noble gas.", "properties": {"valence offset": {"bar": "missed, with a mean error in a change of 0.92 eV, against a bar of 0.35 and 1.76 for predicting no change", "least_change_taken_as_resolved": "0.95 eV"}, "conduction offset": {"bar": "missed, with a mean error in a change of 0.70 eV, against a bar of 0.35 and 1.42 for predicting no change", "least_change_taken_as_resolved": "0.95 eV"}}}, "warnings": ["Only those faces of In₄Te₃ that have small cells were tried, so it may have one of lower energy.", "Nothing tests how far the two crystals would react in time, or whether this interface could be grown. Other faces, endings or oxygen contents can give very different values."], "substrate": {"formula": "In4Te3", "space_group": "Pnnm", "lattice_lengths_A": [12.834, 15.778, 4.45], "face": "(100)", "cells_in_the_ending": 1, "outer_planes_before_relaxing": "In, In at 1.0 Å, In₂Te₃ at 1.5 Å", "on_the_relaxed_bare_face": "each element's outermost atom lies at a depth of 0.0 Å for In and 0.3 Å for Te", "hse06_gap_eV": 0.47, "r2scan_rvv10_gap_without_spin_orbit_coupling_eV": 0.36, "spin_orbit_coupling_included": true, "bare_ionisation_energy_eV": 4.25, "bare_electron_affinity_eV": 3.78}, "film": {"formula": "SrMg2As2", "space_group": "P-3m1", "lattice_lengths_A": [4.402, 4.402, 7.389], "face": "(0001)", "cells_in_the_ending": 1, "outer_planes_before_relaxing": "Mg, As at 0.8 Å, Sr at 2.7 Å", "on_the_relaxed_bare_face": "each element's outermost atom lies at a depth of 0.0 Å for Mg, 0.5 Å for As and 2.5 Å for Sr", "note": "The lattice lengths are the unstrained crystal's, and the bare levels the strained film's.", "hse06_gap_eV": 1.86, "r2scan_rvv10_gap_without_spin_orbit_coupling_eV": 1.7, "spin_orbit_coupling_included": true, "bare_ionisation_energy_eV": 4.39, "bare_electron_affinity_eV": 2.53}, "fit": "4 cells of SrMg₂As₂(0001) on 1 of In₄Te₃(100), with [11-20] along [001], in 70.2 Å² and 116 atoms; the film is strained by +3.5% and +1.1% in the plane and −1.2% along its normal", "values": {"valence_offset_eV": -0.55, "conduction_offset_eV": 0.84, "work_of_separation_J_per_m2": 0.75, "shortest_distance_across_A": 2.66, "interface_dipole_eV": -0.4, "alignment": "straddling (type I), with the lower conduction edge in In₄Te₃ and the higher valence edge in In₄Te₃"}, "standard_errors": {"work_of_separation_J_per_m2": 0.04, "valence_offset_eV": 0.01, "conduction_offset_eV": 0.01, "interface_dipole_eV": 0.48, "shortest_distance_across_A": 0.06}, "definitions": {"valence_offset_eV": "The film's valence edge less the substrate's.", "conduction_offset_eV": "The film's conduction edge less the substrate's.", "work_of_separation_J_per_m2": "The energy to part the interface into two relaxed slabs, with the film still strained.", "shortest_distance_across_A": "The shortest distance between an atom of the substrate and one of the film.", "interface_dipole_eV": "How far joining raises the film's levels against the substrate's, from where a common vacuum level puts them.", "standard_errors": "Rough allowances for tied endings, a field in a slab, charge in r²SCAN's bands or a semimetal's gap on the k-mesh. They aren't statistical, and leave out the method's own error."}, "search": ["the learned potential PET-MAD, with D3's dispersion, relaxed 32 placings of 2 pairs of endings, and has a work of separation of 0.73 J/m² for this one", "In₄Te₃ ends, before relaxing and in one cell of its face, in In, In at 1.0 Å, In₂Te₃ at 1.5 Å", "SrMg₂As₂ ends, before relaxing and in one cell of its face, in Mg, As at 0.8 Å, Sr at 2.7 Å"], "other_endings": ["in the same DFT with In₄Te₃ ending in In₂Te₃, In at 0.7 Å, In at 1.7 Å, In at 2.3 Å, which ranks 0.06 J/m² behind: valence offset −0.56 eV, conduction offset +0.83 eV, dipole −1.37 eV and work of separation 0.67 J/m², with a bare ionisation energy of 5.20 eV for In₄Te₃ and As–In nearest across (its joined cell's furthest atom, of In, moved 0.55 Å)", "another pair of endings ties with the first, in this ranking or in the potential's alone, so its values could have come first"], "bonding": "shortest distance across 2.66 Å (As–In, the film's atom first); contacts within 1.17 times their covalent radii and 0.7 Å of both atoms' shortest: As–In 1.4 per nm² at 2.66 Å, Mg–Te 1.4 per nm² at 2.95 Å, Mg–In 2.8 per nm² at 3.01–3.16 Å", "structure": {"cell_A": [[4.45, 0.0, 0.0], [0.0, 15.778, 0.0], [0.0, 0.0, 60.48]], "symbols": "In In Te Te In Te In In Te In Te Te In In In In Te Te In Te In In Te In Te Te In In In In Te Te In Te In In Te In Te Te In In In In Te Te In Te In In Te In Te Te In In Mg As Sr As Mg Mg As Sr As Mg Mg As Sr As Mg Mg As Sr As Mg Mg As Sr As Mg Mg As Sr As Mg Mg As Sr As Mg Mg As Sr As Mg Mg As Sr As Mg Mg As Sr As Mg Mg As Sr As Mg Mg As Sr As Mg", "substrate_atoms": 56, "positions_from_the_learned_potential_A": [[0.0, 3.0, 6.83], [0.01, 6.77, 8.24], [2.22, 4.33, 8.61], [2.23, 9.94, 8.61], [4.44, 0.46, 8.58], [2.21, 14.16, 8.71], [0.0, 11.84, 9.14], [2.22, 3.45, 11.3], [4.45, 6.88, 11.35], [2.22, 8.68, 11.24], [4.44, 1.55, 11.44], [4.45, 12.41, 11.9], [2.22, 14.88, 11.88], [2.22, 10.79, 13.03], [2.22, 4.99, 13.67], [2.22, 1.13, 14.69], [0.0, 3.56, 15.1], [0.0, 14.26, 15.15], [2.22, 7.31, 15.22], [0.0, 9.1, 15.26], [2.22, 12.39, 15.34], [0.0, 4.5, 17.77], [2.22, 1.21, 17.86], [0.0, 15.2, 17.89], [2.22, 6.37, 17.97], [2.22, 11.44, 18.01], [0.0, 9.02, 18.43], [0.0, 12.88, 19.45], [0.0, 2.9, 20.09], [0.0, 6.75, 21.1], [2.22, 4.33, 21.52], [2.22, 9.41, 21.56], [0.0, 0.58, 21.64], [2.22, 14.57, 21.68], [0.0, 11.28, 21.76], [2.22, 3.39, 24.19], [0.0, 6.68, 24.27], [2.22, 8.47, 24.31], [0.0, 1.52, 24.39], [0.0, 12.22, 24.43], [2.22, 14.64, 24.85], [2.22, 10.79, 25.86], [2.22, 4.99, 26.51], [2.22, 1.29, 27.44], [4.45, 3.67, 27.96], [4.43, 14.31, 27.86], [2.2, 7.29, 28.07], [4.43, 9.1, 28.21], [2.2, 12.44, 28.15], [4.44, 4.05, 31.0], [2.21, 1.38, 30.56], [4.44, 15.42, 30.5], [2.21, 6.32, 30.91], [2.2, 11.45, 30.88], [4.44, 8.55, 31.19], [4.42, 13.02, 31.85], [2.18, 9.05, 53.65], [4.4, 10.38, 53.1], [4.41, 7.73, 51.12], [2.18, 9.04, 49.24], [4.41, 10.37, 48.44], [2.18, 9.04, 46.55], [4.41, 10.36, 45.75], [4.41, 7.73, 43.84], [2.18, 9.04, 41.94], [4.41, 10.37, 41.14], [2.18, 9.04, 39.25], [4.41, 10.37, 38.45], [4.41, 7.65, 36.57], [2.18, 8.97, 34.71], [4.41, 10.03, 33.84], [4.4, 12.99, 53.65], [2.18, 14.32, 53.1], [2.18, 11.68, 51.12], [4.41, 12.99, 49.24], [2.18, 14.31, 48.44], [4.41, 12.98, 46.55], [2.18, 14.31, 45.75], [2.18, 11.68, 43.84], [4.41, 12.99, 41.94], [2.18, 14.31, 41.14], [4.41, 12.98, 39.25], [2.18, 14.29, 38.4], [2.18, 11.55, 36.54], [4.41, 12.91, 34.51], [2.19, 14.45, 34.12], [2.18, 1.16, 53.65], [4.4, 2.49, 53.1], [4.41, 15.62, 51.12], [2.18, 1.15, 49.24], [4.41, 2.48, 48.44], [2.18, 1.15, 46.55], [4.41, 2.47, 45.75], [4.41, 15.62, 43.84], [2.18, 1.15, 41.94], [4.41, 2.48, 41.14], [2.18, 1.15, 39.25], [4.41, 2.48, 38.47], [4.41, 15.76, 36.61], [2.19, 1.2, 34.65], [4.42, 2.54, 33.84], [4.4, 5.11, 53.65], [2.18, 6.43, 53.1], [2.18, 3.79, 51.12], [4.41, 5.1, 49.24], [2.18, 6.42, 48.44], [4.41, 5.09, 46.55], [2.18, 6.42, 45.75], [2.18, 3.79, 43.84], [4.41, 5.1, 41.94], [2.18, 6.42, 41.14], [4.41, 5.09, 39.25], [2.18, 6.42, 38.48], [2.19, 3.82, 36.53], [4.41, 5.1, 34.65], [2.19, 6.37, 33.83]], "relaxed_positions_A": [[0.0, 3.0, 6.83], [0.01, 6.77, 8.24], [2.22, 4.33, 8.61], [2.23, 9.94, 8.61], [4.44, 0.46, 8.58], [2.21, 14.16, 8.71], [0.0, 11.84, 9.14], [2.22, 3.45, 11.3], [4.45, 6.88, 11.35], [2.22, 8.68, 11.24], [4.44, 1.55, 11.44], [4.45, 12.41, 11.9], [2.22, 14.88, 11.88], [2.22, 10.79, 13.03], [2.22, 4.99, 13.67], [2.22, 1.13, 14.69], [0.0, 3.56, 15.1], [0.0, 14.26, 15.15], [2.22, 7.31, 15.22], [0.0, 9.1, 15.26], [2.22, 12.39, 15.34], [0.0, 4.5, 17.77], [2.22, 1.21, 17.86], [0.0, 15.2, 17.89], [2.22, 6.37, 17.97], [2.22, 11.44, 18.01], [0.0, 9.02, 18.43], [0.0, 12.88, 19.45], [0.0, 2.9, 20.09], [0.0, 6.75, 21.1], [2.22, 4.33, 21.52], [2.22, 9.41, 21.56], [0.0, 0.58, 21.64], [2.22, 14.57, 21.68], [0.0, 11.28, 21.76], [2.22, 3.39, 24.19], [0.0, 6.68, 24.27], [2.22, 8.47, 24.31], [0.0, 1.52, 24.39], [0.0, 12.22, 24.43], [2.22, 14.64, 24.85], [2.22, 10.79, 25.86], [2.22, 4.99, 26.51], [2.22, 1.36, 27.42], [4.45, 3.71, 28.01], [4.44, 14.29, 27.84], [2.21, 7.3, 28.07], [4.44, 9.1, 28.24], [2.21, 12.44, 28.14], [4.44, 4.08, 31.07], [2.22, 1.35, 30.55], [4.44, 15.4, 30.48], [2.21, 6.32, 30.9], [2.21, 11.45, 30.86], [4.43, 8.55, 31.25], [4.43, 13.02, 31.87], [2.18, 9.04, 53.67], [4.41, 10.37, 53.13], [4.41, 7.72, 51.14], [2.18, 9.03, 49.26], [4.41, 10.36, 48.46], [2.18, 9.03, 46.57], [4.41, 10.35, 45.77], [4.41, 7.72, 43.87], [2.18, 9.03, 41.96], [4.41, 10.36, 41.16], [2.18, 9.03, 39.27], [4.41, 10.36, 38.47], [4.41, 7.66, 36.57], [2.19, 8.98, 34.72], [4.41, 10.06, 33.86], [4.41, 12.98, 53.67], [2.18, 14.31, 53.13], [2.18, 11.66, 51.14], [4.41, 12.98, 49.26], [2.18, 14.3, 48.46], [4.41, 12.97, 46.57], [2.18, 14.3, 45.77], [2.18, 11.67, 43.87], [4.41, 12.98, 41.96], [2.18, 14.3, 41.16], [4.41, 12.97, 39.27], [2.18, 14.28, 38.42], [2.18, 11.55, 36.56], [4.41, 12.92, 34.53], [2.19, 14.45, 34.08], [2.18, 1.15, 53.67], [4.41, 2.48, 53.13], [4.41, 15.61, 51.14], [2.18, 1.14, 49.26], [4.41, 2.47, 48.46], [2.18, 1.14, 46.57], [4.41, 2.46, 45.77], [4.41, 15.61, 43.87], [2.18, 1.14, 41.96], [4.41, 2.47, 41.16], [2.18, 1.14, 39.27], [4.41, 2.48, 38.49], [4.41, 15.75, 36.61], [2.19, 1.2, 34.65], [4.41, 2.54, 33.82], [4.41, 5.09, 53.67], [2.18, 6.42, 53.13], [2.18, 3.78, 51.14], [4.41, 5.09, 49.26], [2.18, 6.41, 48.46], [4.41, 5.08, 46.57], [2.18, 6.41, 45.77], [2.18, 3.78, 43.87], [4.41, 5.09, 41.96], [2.18, 6.41, 41.16], [4.41, 5.08, 39.27], [2.18, 6.41, 38.5], [2.19, 3.81, 36.53], [4.41, 5.1, 34.65], [2.19, 6.39, 33.85]], "largest_force_eV_per_A": 0.026}, "run_times": ["structure search with the learned potential PET-MAD and D3 (116 atoms): 199 s on 16 vCPUs (AMD EPYC).", "r²SCAN+rVV10 potentials and edges of a bulk crystal in our DFT code, 2 runs (5 to 28 atoms): 5 to 22 s each on 16 vCPUs (AMD EPYC, Intel Xeon).", "HSE06 band edges of a bulk crystal in our DFT code (28 atoms): 15 s on 60 vCPUs (AMD EPYC).", "HSE06 band edges of a bulk crystal in our DFT code (5 atoms): 12 s on 16 vCPUs (AMD EPYC).", "r²SCAN+rVV10 relaxation of a slab in our DFT code, 5 runs (56 to 116 atoms): 53 to 302 s each on 16 vCPUs (AMD EPYC).", "r²SCAN+rVV10 single point of a slab in our DFT code, 5 runs (56 to 116 atoms): 41 to 465 s each on 16 vCPUs (AMD EPYC, Intel Xeon)."]}